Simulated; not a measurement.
{"series": "Adsorption of HfCl4 on hexagonal La₂O₃(0001)", "what_changes": "how the surface is ended", "about": "These values are gathered from the members' own records, and the series may have further members that aren't given here. A pair of members is compared in the methods that have both. The methods disagree on it if two put it in opposite orders, each by more than any stated margin, and it's otherwise too close to tell if one is within that margin. Signs are counted likewise. A percentage is null where the mean size is within the margin. Agreement between methods doesn't show that they're right.", "quantities": [{"quantity": "adsorption energy, in eV", "methods_and_checks": ["Plane-wave PAW DFT, with one adsorbate in a periodic slab's cell. A learned potential proposed the poses, r²SCAN+rVV10 relaxed the best, and the other functionals took its lowest structure, which they relaxed again on metals and left as it was elsewhere, so another form may be lower in them. Each value is for the lowest structure found in which the adsorbate stays whole, counted from the clean slab and the free adsorbate, and is negative for binding. A member that reacted in every start, or in effect in its lowest structure, is missing. Reactions weren't searched for and no barrier was calculated, so a member with no remark on a lower product may be only metastable too. Members can also differ in their cell, as each one's coverage shows, and unlike surfaces in their slab's thickness and in how fully they're ended."], "members": [{"member": "bare hexagonal La₂O₃(0001)", "note": "0.8 per nm²; Hf bonded to the surface's O at 1.89 Å; its class is unchecked against measurements", "r²SCAN+rVV10": -2.9, "rev-vdW-DF2": -2.43, "RPBE-D3": -2.16, "HSE06-D3": -3.36, "ωB97M-V": -2.97}, {"member": "fluorinated hexagonal La₂O₃(0001), with 15.0 F per nm²", "note": "0.8 per nm²; Hf bonded to the surface's F at 1.99 Å, with 3 La–F bonds of the slab opened; counted from a metastable form of the clean slab; its class is unchecked against measurements", "r²SCAN+rVV10": -2.13, "rev-vdW-DF2": -1.53, "RPBE-D3": -1.08, "HSE06-D3": -2.11, "ωB97M-V": -2.27}, {"member": "hydroxylated hexagonal La₂O₃(0001), with 10.0 OH per nm²", "note": "0.8 per nm²; Hf bonded to the surface's O at 1.97 Å, hydrogen-bonded, with 2 La–O and 1 O–H bonds of the slab opened; counted from a metastable form of the clean slab; its class is unchecked against measurements", "r²SCAN+rVV10": -3.93, "rev-vdW-DF2": -3.45, "RPBE-D3": -3.19, "HSE06-D3": -4.26, "ωB97M-V": -4.03}], "agreement": {"margin": 0.05, "all methods": {"on_each_member's_sign": {"agree": 3, "disagree": 0}, "on_each_pair's_order": {"agree": 3, "disagree": 0}}, "rev-vdW-DF2 against r²SCAN+rVV10": {"on_each_member's_sign": {"agree": 3, "disagree": 0}, "on_each_pair's_order": {"agree": 3, "disagree": 0}, "mean_difference": 0.517, "mean_absolute_difference_as_percent_of_the_mean_size": 17.3, "mean_absolute_difference_in_changes_between_members_as_percent_of_their_mean_size": 7.2}, "RPBE-D3 against r²SCAN+rVV10": {"on_each_member's_sign": {"agree": 3, "disagree": 0}, "on_each_pair's_order": {"agree": 3, "disagree": 0}, "mean_difference": 0.843, "mean_absolute_difference_as_percent_of_the_mean_size": 28.2, "mean_absolute_difference_in_changes_between_members_as_percent_of_their_mean_size": 17.2}, "HSE06-D3 against r²SCAN+rVV10": {"on_each_member's_sign": {"agree": 3, "disagree": 0}, "on_each_pair's_order": {"agree": 3, "disagree": 0}, "mean_difference": -0.257, "mean_absolute_difference_as_percent_of_the_mean_size": 9.0, "mean_absolute_difference_in_changes_between_members_as_percent_of_their_mean_size": 26.7}, "ωB97M-V against r²SCAN+rVV10": {"on_each_member's_sign": {"agree": 3, "disagree": 0}, "on_each_pair's_order": {"agree": 3, "disagree": 0}, "mean_difference": -0.103, "mean_absolute_difference_as_percent_of_the_mean_size": 3.5, "mean_absolute_difference_in_changes_between_members_as_percent_of_their_mean_size": 3.9}}}]}